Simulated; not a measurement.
{"what": "One Ar atom of 35 eV hits a rearranged form of amorphous Si₃N₄ with F and NH, along the normal, as an ion from a plasma would", "aimed_at": "point 1 of an evenly scattered sequence", "series": "Other records change one of the energy, the projectile, the angle, the aim and the surface.", "method": "Born–Oppenheimer dynamics on r²SCAN forces from plane-wave PAW DFT in VASP, at a cutoff of 400 eV, with the PAW files Si_GW, N_GW_new, H_GW, F_GW_new and Ar_GW, the Γ point, Gaussian smearing of 0.08 eV and no dipole correction. Our script moved the atoms by velocity Verlet, with a varying time step. The slab was relaxed in r²SCAN, to forces of 0.02 eV/Å, and starts at rest, with no thermal or zero-point motion. The Ar arrives as a neutral atom with 35 eV far from the surface, and stands for an ion that has been neutralised on its way in. The atoms at the slab's back are on weak springs, with friction and a mass of at least 16 daltons, so that they take up the shock as a deep solid would. Atoms over 6.1 Å to the side of the first contact have a weaker friction, which takes up what would have spread sideways, unless the projectile has touched them or they're off their sites. Spin-polarised states are tried as atoms come loose. They're also tried every 70 steps while a bond is broken. If a trial's state is lower, and the atom or group that gains the moment is loose, that gets the difference back as motion, having been pulled back by too high a state. Otherwise the difference is lost. Whatever comes clear of the slab is taken out of the cell, and its energy is corrected for the rest of its way by calculating it and the slab apart. The run ends 60 fs after the last atom had 1 eV or was on its way out, or at a limit of time or steps. It goes on for up to 510 fs after the hardest collision while a halogen, or a projectile heavier than He, is driven in and most of the energy is potential, since it may then rebound. If a bond has changed, an atom other than H is over 2 Å from its place, or the slab has gained or lost an atom, it's then relaxed with its back held, which is a sudden quench.", "surface": "The slab was cut from a glass that learned NEP potentials quenched from the melt, and that r²SCAN+rVV10 relaxed to zero stress. Its lower part is held, and the cut bonds there are capped with H. The learned PET-MAD-S 1.6 annealed both the glass and the slab's top, and r²SCAN+rVV10 then chose among several forms. This is one patch of 1.2 nm² of one glass, whose sites differ from each other and from other patches'. Its top has tetrahedra that share an edge, which may be unusually reactive. All that, and any count in its name, describes the surface as it was first made. A further search with nothing added, on learned potentials and then in DFT, found a rearranged form, which is the start here. Its energy against the first, in eV a cell, is -0.44 in r²SCAN+rVV10, -0.82 in RPBE and -0.46 in rev-vdW-DF2. Back bonds broken: 2 Si–N. New ones: 2 Si–N. Pairs of tetrahedra that share an edge, which may be unusually reactive: 6, against 5 at first. A real surface needn't have this form. For this impact it was repeated sideways, to 2 times the area. The cell is Si₆₂N₈₂F₁₀H₃₆, over 233 Å², and 8.8 Å thick. Here only 54 atoms count as its back, and the rest are free.", "known_errors": "This is one trajectory, and no yield or mean. The first collision changes smoothly with the aim and the energy, but what leaves and what damage stays can change wholly with a shift of a few tenths of an Å, as a real surface's vibrations would bring. The surface is undamaged, where one under a plasma is soon disordered. The electrons stay in their ground state, so an ion's neutralisation energy and any heating of the electrons are left out. Along the part of its path that lies no more than 1 Å outside the slab, Lindhard and Scharff's formula puts the projectile's loss to them at 1.4 eV (4% of its energy), which is only a rough guide for so slow an atom, and ignores the slab's gap, which should lessen it. The usual cells' sizes and frictions were tested with the learned potential NEP89 and a ZBL repulsion, on 780 impacts of Ar at 25 to 75 eV on 13 surfaces, against cells of about 800 to 1,500 atoms, which for the amorphous ones were wider but no deeper. The projectile's fate was the same in 97%, and the energy that it kept differed by a mean 0.4% of the impact's. Where either cell lost an atom off its top, both lost as many in about 70%. The counts of broken bonds differed by 28% of their mean. This sort of impact hasn't been checked against measurements.", "doubts": ["Some of these results are doubtful; see the notes after them."], "depths": "Depths count down from the host's top, which is the highest atom of its own elements in the slab at rest, outside any loose molecule, and are negative above that. Bonds are judged by distance.", "first_atoms_near_the_line_of_flight_in_r²SCAN": [{"atom": "H", "depth_Å": -0.65, "off_the_line_by_Å": 1.77, "bonded_to": "1 N", "its_shortest_bond_Å": 1.01, "Bader_charge_e": 0.51}, {"atom": "N", "depth_Å": 0.0, "off_the_line_by_Å": 1.3, "bonded_to": "2 Si and 1 H", "its_shortest_bond_Å": 1.01, "Bader_charge_e": -2.01}, {"atom": "Si", "depth_Å": 1.37, "off_the_line_by_Å": 0.42, "bonded_to": "4 N", "its_shortest_bond_Å": 1.68, "Bader_charge_e": 3.08}, {"atom": "N", "depth_Å": 0.98, "off_the_line_by_Å": 1.44, "bonded_to": "2 Si and 1 H", "its_shortest_bond_Å": 1.02, "Bader_charge_e": -2.07}], "outcome_in_r²SCAN": "The Ar is reflected, and keeps 2.66 eV (7.6% of its energy). Nothing else leaves within 354 fs. Once relaxed, atoms of the slab that have moved by over 1 Å: 3 H (the deepest began 0.7 Å beneath the host's top), of which 2 took a like atom's place (1 with no change of bonds, as when a group turns). The furthest move is 4.01 Å. Bonds between its remaining atoms that are broken: 1 N–H. New ones: 1 N–H (1.02 Å).", "the_trajectory_in_r²SCAN": {"fs": 354, "steps": 400, "the_projectile's_greatest_depth_Å": 0.42, "its_closest_approaches_Å": {"F": 2.71, "H": 1.91, "N": 1.78, "Si": 1.66}, "what_came_clear": [{"what": "Ar", "through": "the top", "clear_after_fs": 210, "kinetic_energy_far_away_eV": 2.66, "degrees_from_the_normal": 29, "turned_by_degrees": 151, "cost_of_the_rest_of_its_way_when_taken_out_eV": 0.01}], "greatest_kinetic_energy_of_one_of_the_slab's_atoms_eV": {"Si": {"in_the_trajectory": 3.4, "from_a_head-on_collision_of_two_free_atoms": 33.94}, "N": {"in_the_trajectory": 5.22, "from_a_head-on_collision_of_two_free_atoms": 26.91}, "F": {"in_the_trajectory": 1.17, "from_a_head-on_collision_of_two_free_atoms": 30.58}, "H": {"in_the_trajectory": 1.39, "from_a_head-on_collision_of_two_free_atoms": 3.36}}, "where_the_energy_is_at_the_end_eV": {"the_motion_of_all_that_left": 2.66, "the_motion_of_all_that_stayed": 9.03, "potential_energy": 9.2, "taken_up_by_friction": 14.78, "lost_by_the_total's_error": -0.66}, "some_steps": {"columns": ["fs", "the projectile's depth, Å", "its kinetic energy, eV", "its nearest atom, Å", "the slab's kinetic energy, eV", "the potential energy, eV"], "rows": [[1.0, -3.12, 35.0, "H 3.04", 0.0, 0.0], [6.0, -2.47, 34.82, "H 2.54", 0.0, 0.17], [11.0, -1.82, 33.61, "H 2.15", 0.04, 1.32], [16.3, -1.17, 28.97, "N 1.87", 0.73, 5.27], [22.1, -0.54, 21.14, "N 1.88", 3.79, 10.02], [29.1, 0.03, 9.26, "Si 1.66", 9.79, 15.92], [30.6, 0.11, 7.14, "Si 1.66", 11.15, 16.68], [45.0, 0.41, 3.65, "Si 2.31", 12.66, 18.66], [78.8, 0.2, 2.06, "N 2.44", 11.23, 21.24], [118.1, -0.64, 2.3, "H 2.14", 12.41, 18.05], [170.9, -2.21, 2.66, "F 2.99", 10.78, 16.56], [205.9, -3.3, 2.67, "F 3.54", 9.91, 15.53], [246.6, null, null, null, 8.93, 14.53], [327.3, null, null, null, 10.04, 9.42]]}}, "the_hardest_collision": {"about": "The step with the greatest force on the projectile, before anything had left. Its potential energy counts from the slab at rest and the projectile far away, and is a single point in each method on r²SCAN's structures.", "fs": 29.1, "depth_Å": 0.03, "nearest_atom": "Si", "distance_Å": 1.66, "r²SCAN_force_eV_per_Å": 30.4, "the_projectile's_kinetic_energy_eV": 9.26, "potential_energy_eV": {"r²SCAN": 15.92, "r²SCAN+rVV10": 15.74, "PBEsol": 15.14, "RPBE": 16.54}, "the_methods'_spread": "1.40 eV, which is 4% of the impact's energy"}, "afterwards": {"about": "The slab was relaxed in r²SCAN to forces of 0.06 eV/Å, which can leave a few tenths of an eV of strain. The lasting energy is that of this slab, and of each atom or group that was taken out, relaxed and at rest, over the untouched slab's and the free projectile's. The other methods' are single points on r²SCAN's structures.", "lasting_energy_eV (negative is downhill)": {"r²SCAN": 0.68, "r²SCAN+rVV10": 0.67, "PBEsol": 0.58, "RPBE": 0.59}, "methods_on_its_sign": "they agree", "starting_places_with_no_like_atom_within_1_Å": "1 H", "the_furthest_moves_of_over_1_Å": ["H from -1.74 0.68 -0.75 to 1.63 -1.24 0.29", "H from -2.06 2.84 -0.58 to -2.01 1.51 -0.89", "H from 1.49 -0.95 0.65 to 0.97 0.23 0.76"]}, "starting_structure": {"about": "36 atoms at and beneath the first contact, relaxed in r²SCAN. All places are in Cartesian Å, with x and y from the aim, and z from the host's top. The line of flight crosses x = y = 0 at z = 2.67.", "cell": [[-10.136, 10.854, 0.0], [-11.321, -10.854, 0.0], [0.0, 0.0, 22.8]], "r²SCAN_gap_on_these_k-points_eV": 4.48, "atoms": ["H 1.49 -0.95 0.65", "F 1.66 3.99 0.63", "N 1.28 -0.20 0.00", "F 1.65 -3.77 -0.33", "F -3.66 -1.54 -0.37", "H -2.06 2.84 -0.58", "N 3.06 2.09 -0.68", "H -1.74 0.68 -0.75", "Si 2.14 3.57 -0.82", "Si -4.23 2.18 -0.97", "N -1.41 -0.26 -0.98", "H -1.80 -3.53 -0.99", "Si 2.36 0.56 -1.05", "N -2.57 2.37 -1.32", "Si 0.22 -0.36 -1.37", "Si -2.55 -1.38 -1.52", "N -1.79 -2.87 -1.76", "Si 1.78 -4.44 -1.78", "N 0.68 3.47 -1.82", "Si 4.31 1.95 -1.86", "N 3.39 -0.63 -1.93", "N 1.11 0.87 -2.20", "N 0.69 -1.73 -2.31", "N 0.16 -4.61 -2.41", "Si -0.39 -2.98 -2.75", "N 2.69 -3.32 -2.77", "Si -2.07 2.64 -2.95", "Si 2.30 -1.60 -2.96", "N -3.25 -0.99 -3.03", "Si 0.71 2.27 -3.12", "N 3.44 1.85 -3.31", "N -0.81 1.72 -3.71", "Si -3.72 0.37 -4.04", "N -0.60 -2.65 -4.40", "N 2.69 -0.82 -4.55", "Si -1.13 1.01 -5.31"]}, "notes_on_the_results": {"doubts": ["The run reached its limit of steps at 354 fs, so more might yet have happened."]}, "run_times": ["r²SCAN relaxation in VASP, 2 runs (190 atoms): 3,212 to 3,741 s each on 32 vCPUs (AMD EPYC, Intel Xeon).", "single points of a free atom or molecule in VASP, in several spin states (r²SCAN) (1 atoms): 32 s on 16 vCPUs (AMD EPYC).", "a leg of a r²SCAN trajectory in VASP, 5 runs (191 atoms): 2,147 to 7,422 s each on 32 vCPUs (AMD EPYC, Intel Xeon).", "single points in VASP (r²SCAN, r²SCAN+rVV10, PBEsol, RPBE), 3 runs (190 to 191 atoms): 367 to 466 s each on 32 vCPUs (AMD EPYC, Intel Xeon).", "single points of a free atom or molecule in VASP, in several spin states (r²SCAN, r²SCAN+rVV10, PBEsol, RPBE) (1 atoms): 54 s on 16 vCPUs (AMD EPYC).", "r²SCAN relaxation in VASP, after an impact (190 atoms): 3,152 s on 32 vCPUs (Intel Xeon).", "r²SCAN single point in VASP, with Bader's charges by critic2 (190 atoms): 361 s on 32 vCPUs (AMD EPYC)."]}